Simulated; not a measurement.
{"formula": "La2GaGe6", "space_group": "C2/m", "property": "Bader charges", "method": {"name": "r²SCAN, with Bader's analysis of the density", "program": "our DFT code", "known_error": "In our tests on over 100 crystals, our DFT code's and VASP's mean charges of an element differed by 0.01 e in the median, and by about 0.3 e at most, in perchlorates, where our DFT code's match a calculation with all the electrons."}, "notes": ["Sites are numbered by element in the order of the structure's list, and are given only where an element's atoms differ by 0.05 e or more.", "A Bader charge is not an oxidation state: in a salt it's usually smaller, and in an alloy it also counts how the atoms share the space.", "Our own script averages the atoms' charges, and gives any maximum of the density on a bond between two like atoms of a non-metal or metalloid to those atoms.", "Electrons between the atoms, as in an electride, count as an atom's unless the density has a maximum there."], "values": {"mean_charges_e": {"La": 1.44, "Ga": 0.16, "Ge": -0.51}, "charges_of_unlike_sites_e": {"Ge1": -0.29, "Ge2": -0.96, "Ge3": -0.85, "Ge4": -0.29, "Ge5": -0.32}, "mean_basin_volumes_Å3": {"La": 22.7, "Ga": 17.1, "Ge": 22.8}}, "structure": {"cell": {"a": 8.33, "b": 8.987, "c": 10.87, "beta": 101.28}, "sites": [["La", "8j", 0.0851, 0.2481, 0.3346], ["Ga", "4i", 0.1996, 0, 0.8032], ["Ge", "4i", 0.0697, 0, 0.1114], ["Ge", "4i", 0.1467, 0, 0.5625], ["Ge", "4i", 0.3618, 0, 0.4207], ["Ge", "4i", 0.4878, 0, 0.1118], ["Ge", "8j", 0.221, 0.2882, 0.888]], "relaxed_in": "r²SCAN", "starting_structure": "a guess, made by putting other elements into a known structure and scaling its cell"}, "ground_state": {"method": "r²SCAN", "program": "our DFT code", "energy_above_hull_meV_per_atom": 32, "magnetic_order": "none"}, "run_times": {"this_property": ["Our DFT code, r²SCAN single point with Bader charges (18 atoms, 240 k-points): 40 s on 16 vCPUs (Intel Xeon)."]}}